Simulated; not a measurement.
{"material": "Im-3m Ra(111) on P6₃mc InN(0001)A", "family": "metals on semiconductors and insulators", "design": {"substrate": "InN", "film": "Ra", "fit": 1}, "method": "One abrupt interface between two stoichiometric slabs in vacuum, at 0 K, with the film strained to the substrate. Indices are on the axes of each space group's standard setting. Each crystal was relaxed beforehand in r²SCAN+rVV10 in VASP. The learned potential PET-MAD ranked its faces and endings, and with D3 chose the arrangement, and but for magnetic metals and some other magnets set the film's thinning and inner displacements and each slab's far face, which DFT holds as they are. r²SCAN+rVV10 in our DFT code (PAW, 480 eV, dipole correction) relaxed up to 6 Å on each side of the interface, and the same atoms of each slab alone, for up to three pairs of endings. The values are those of the pair with the highest work of separation less the cost of its two cuts, which is the potential's less what the bare slabs gain in DFT. Band edges are those of the unstrained bulk crystals in HSE06, plus any spin–orbit shift from r²SCAN in VASP, lined up by the atoms' potentials in each slab's middle, and followed to the interface along any field there.", "check_against_measurements": {"summary": "The barriers were compared with published measurements on 249 pairs, whatever face was measured and with a pair's two barriers related by its measured gap, and were 0.45 eV off for electrons and 0.53 for holes (root mean square), with the largest misses on wide gaps. Their differences between two substrates under one metal beat predicting none, though for electrons only narrowly without the gaps of over 5 eV, but those between two metals on one substrate didn't: they were 0.44 eV off against 0.38, though 70% of those measured at 0.2 eV or more had the right sign. The works were compared with those of 62 pairs, mostly from liquid drops on ceramics or glass and then raised by 28% (the median by which the solid metals' calculated surface energies exceed their liquids' measured surface tensions), and were 0.76 J/m² too high on average, most of all on nitrides, SiC and diamond, and their differences were worse than predicting none (1.04 against 0.54 J/m²). The dipole is unchecked. Where two metals' barriers were calculated to differ by 0.65 eV or more, the measured difference was typically a third of that, so a ranking of metals is the calculation's, and may not hold in real contacts. The 25 electron barriers that were calculated at 0.6 eV or less, with 1.5 eV or more for holes, were 0.5 eV too low on average. About a fifth of the library was added after this comparison: most of its magnets, ordered alloys and semimetals, every crystal of over 24 atoms, and those with Pr, Nd or a noble gas. Eleven electron barriers with those metals, seven of them Cr's, were then 0.77 eV off, or 0.43 without Cr on BN, which was 2.2 eV too low. Three more were stopped unfinished.", "properties": {"electron barrier": {"bar": "missed, with an error in a change of substrate of 0.63 eV, against a bar of 0.40 and 1.31 for predicting no change", "least_change_taken_as_resolved": "0.65 eV"}, "hole barrier": {"bar": "missed, with an error in a change of substrate of 0.80 eV, against a bar of 0.40 and 1.71 for predicting no change", "least_change_taken_as_resolved": "0.8 eV"}}, "failed": {"a barrier's change between two metals on one substrate": "an error of 0.44 eV, against a bar of 0.40 and 0.38 for predicting no change", "work of separation": "an error in a change of 1.04 J/m², against a bar of 0.45 and 0.54 for predicting no change"}}, "known_limit": "Against measurements of liquid metals on crystals with a gap, this method's works of separation did worse than predicting no change. They are those of ideal, clean faces, and can be many times the measured ones, above all on diamond, SiC and nitrides.", "warnings": ["Nothing tests how far the two crystals would react in time, or whether this interface could be grown. Other faces, endings or oxygen contents can give very different values."], "caution": "Some of these results are doubtful; see the notes after them.", "substrate": {"formula": "InN", "space_group": "P6_3mc", "lattice_lengths_A": [3.54, 3.54, 5.723], "face": "(0001)A", "cells_in_the_ending": 4, "outer_planes_before_relaxing": "N, In₄ at 2.2 Å, N₄ at 2.9 Å", "on_the_relaxed_bare_face": "each element's outermost atom lies at a depth of 0.0 Å for N and 1.2 Å for In", "hse06_gap_eV": 0.68, "r2scan_rvv10_gap_without_spin_orbit_coupling_eV": 0.04, "spin_orbit_coupling_included": true, "bare_ionisation_energy_eV": 5.9, "bare_electron_affinity_eV": 5.21}, "film": {"formula": "Ra", "space_group": "Im-3m", "lattice_lengths_A": [5.197, 5.197, 5.197], "face": "(111)", "cells_in_the_ending": 1, "outer_planes_before_relaxing": "Ra, Ra at 1.5 Å", "note": "The lattice lengths are the unstrained crystal's, and the bare levels the strained film's.", "bare_work_function_eV": 2.28}, "fit": "1 cell of Ra(111) on 4 of InN(0001)A, with [1-10] along [11-20], in 43.4 Å² and 72 atoms; the film is strained by −3.7% and −3.7% in the plane and +1.3% along its normal", "values": {"electron_barrier_eV": -0.94, "hole_barrier_eV": 1.63, "work_of_separation_J_per_m2": 1.93, "shortest_distance_across_A": 2.48, "interface_dipole_eV": -1.99}, "standard_errors": {"work_of_separation_J_per_m2": 0.13, "electron_barrier_eV": 1.0, "hole_barrier_eV": 1.0, "interface_dipole_eV": 1.02, "shortest_distance_across_A": 0.06}, "definitions": {"electron_barrier_eV": "The substrate's conduction edge less the Fermi level.", "hole_barrier_eV": "The Fermi level less the substrate's valence edge.", "work_of_separation_J_per_m2": "The energy to part the interface into two relaxed slabs, with the film still strained.", "shortest_distance_across_A": "The shortest distance between an atom of the substrate and one of the film.", "interface_dipole_eV": "How far joining raises the film's levels against the substrate's, from where a common vacuum level puts them.", "standard_errors": "Rough allowances for tied endings, a field in a slab, charge in r²SCAN's bands or a semimetal's gap on the k-mesh. They aren't statistical, and leave out the method's own error."}, "search": ["the learned potential PET-MAD, with D3's dispersion, relaxed 32 placings of 2 pairs of endings, and has a work of separation of 2.05 J/m² for this one", "InN(0001)A is made neutral by a partly filled outer plane, and ends, before relaxing and in 4 cells of its face, in N, In₄ at 2.2 Å, N₄ at 2.9 Å"], "other_endings": ["in the same DFT with InN ending in In₃, N₄ at 0.7 Å, In₄ at 2.9 Å, which ranks 0.02 J/m² behind: electron barrier −0.26 eV, hole barrier 0.95 eV, dipole −1.24 eV and work of separation 2.20 J/m², with a bare ionisation energy of 4.46 eV for InN and Ra–N nearest across (its joined cell's furthest atom, of Ra, moved 0.50 Å; less sure, for charge in r²SCAN's own bands, a negative barrier, states deep in a bare slab's gap and a slab that may have changed form)", "another pair of endings ties with the first, in this ranking or in the potential's alone, so its values could have come first"], "bonding": "shortest distance across 2.48 Å (Ra–N, the film's atom first); contacts within 1.17 times their covalent radii and 0.7 Å of both atoms' shortest: Ra–N 9.2 per nm² at 2.48–3.17 Å, Ra–In 2.3 per nm² at 3.19 Å", "structure": {"cell_A": [[7.081, 0.0, 0.0], [-3.54, 6.132, 0.0], [0.0, 0.0, 46.08]], "symbols": "N N N In In In In N N N N In In In In N N N N In In In In N N N N In In In In N N N N In In In In N N N N In In In In N N N N In In In In N N N N In In In In N Ra Ra Ra Ra Ra Ra Ra Ra", "substrate_atoms": 64, "positions_from_the_learned_potential_A": [[1.8, 5.08, 6.54], [3.54, 2.08, 6.53], [-1.8, 5.09, 6.54], [5.12, 0.9, 7.15], [3.54, 4.08, 7.12], [1.97, 0.91, 7.15], [-0.0, 4.3, 7.15], [5.32, 1.03, 9.31], [3.54, 4.09, 9.34], [1.76, 1.03, 9.31], [0.0, 4.07, 9.31], [1.79, 5.1, 9.99], [3.54, 2.06, 9.99], [-1.79, 5.1, 9.99], [0.0, 2.04, 10.01], [1.77, 5.11, 12.16], [3.54, 2.04, 12.16], [-1.77, 5.11, 12.16], [-0.0, 2.04, 12.16], [5.31, 1.02, 12.85], [3.54, 4.09, 12.85], [1.77, 1.02, 12.85], [-0.0, 4.09, 12.85], [5.31, 1.02, 15.02], [3.54, 4.09, 15.02], [1.77, 1.02, 15.02], [-0.0, 4.09, 15.02], [1.77, 5.11, 15.71], [3.54, 2.04, 15.71], [-1.77, 5.11, 15.71], [-0.0, 2.04, 15.71], [1.77, 5.11, 17.88], [3.54, 2.04, 17.88], [-1.77, 5.11, 17.88], [-0.0, 2.04, 17.88], [5.31, 1.02, 18.57], [3.54, 4.09, 18.57], [1.77, 1.02, 18.57], [-0.0, 4.09, 18.57], [5.31, 1.02, 20.74], [3.54, 4.09, 20.74], [1.77, 1.02, 20.74], [-0.0, 4.09, 20.74], [1.77, 5.11, 21.44], [3.54, 2.04, 21.44], [-1.77, 5.11, 21.44], [-0.0, 2.04, 21.44], [1.77, 5.1, 23.78], [3.52, 2.04, 23.59], [-1.77, 5.16, 23.58], [0.02, 2.02, 23.59], [5.3, 1.11, 24.28], [3.64, 4.05, 24.25], [1.78, 1.04, 24.38], [-0.1, 4.03, 24.22], [5.29, 1.04, 26.49], [3.63, 4.1, 26.44], [1.8, 1.08, 26.51], [-0.08, 4.04, 26.43], [1.76, 5.04, 26.28], [3.52, 2.11, 27.46], [-1.72, 5.2, 27.42], [0.01, 2.04, 27.29], [-0.2, 1.73, 29.44], [-1.82, 3.46, 39.55], [1.71, 5.5, 37.7], [1.7, 1.41, 36.5], [-1.84, 3.45, 34.87], [1.66, 5.45, 33.46], [1.75, 1.37, 31.02], [-1.7, 3.37, 30.51], [2.01, 5.67, 29.33]], "relaxed_positions_A": [[1.8, 5.08, 6.54], [3.54, 2.08, 6.53], [-1.8, 5.09, 6.54], [5.12, 0.9, 7.15], [3.54, 4.08, 7.12], [1.97, 0.91, 7.15], [-0.0, 4.3, 7.15], [5.32, 1.03, 9.31], [3.54, 4.09, 9.34], [1.76, 1.03, 9.31], [0.0, 4.07, 9.31], [1.79, 5.1, 9.99], [3.54, 2.06, 9.99], [-1.79, 5.1, 9.99], [0.0, 2.04, 10.01], [1.77, 5.11, 12.16], [3.54, 2.04, 12.16], [-1.77, 5.11, 12.16], [0.0, 2.04, 12.16], [5.31, 1.02, 12.85], [3.54, 4.09, 12.85], [1.77, 1.02, 12.85], [0.0, 4.09, 12.85], [5.31, 1.02, 15.02], [3.54, 4.09, 15.02], [1.77, 1.02, 15.02], [0.0, 4.09, 15.02], [1.77, 5.11, 15.71], [3.54, 2.04, 15.71], [-1.77, 5.11, 15.71], [0.0, 2.04, 15.71], [1.77, 5.11, 17.88], [3.54, 2.04, 17.88], [-1.77, 5.11, 17.88], [0.0, 2.04, 17.88], [5.31, 1.02, 18.57], [3.54, 4.09, 18.57], [1.77, 1.02, 18.57], [0.0, 4.09, 18.57], [5.31, 1.02, 20.74], [3.54, 4.09, 20.74], [1.77, 1.02, 20.74], [0.0, 4.09, 20.74], [1.77, 5.11, 21.44], [3.54, 2.04, 21.44], [-1.77, 5.11, 21.44], [0.0, 2.04, 21.44], [1.77, 5.1, 23.75], [3.53, 2.03, 23.59], [-1.77, 5.16, 23.58], [0.01, 2.01, 23.59], [5.3, 1.1, 24.31], [3.65, 4.04, 24.26], [1.78, 1.04, 24.38], [-0.1, 4.03, 24.24], [5.29, 1.01, 26.53], [3.63, 4.07, 26.46], [1.79, 1.08, 26.51], [-0.11, 4.05, 26.44], [1.76, 5.01, 26.3], [3.52, 2.08, 27.47], [-1.75, 5.21, 27.43], [0.01, 2.05, 27.29], [-0.16, 1.83, 29.43], [-1.88, 3.56, 39.77], [1.65, 5.61, 37.92], [1.63, 1.51, 36.73], [-1.91, 3.55, 35.1], [1.7, 5.57, 33.74], [1.84, 1.4, 30.91], [-1.67, 3.43, 30.58], [2.0, 5.79, 29.38]], "largest_force_eV_per_A": 0.071}, "notes_on_the_results": {"warnings": ["Alone, the slab of InN has states deep in its gap, as a face that isn't fully reconstructed does. Its bare levels, the dipole and the work may therefore be far from a real surface's, and so may the line-up where the crystals hardly bond.", "r²SCAN all but closes InN's gap, so its edges are less sure.", "The Fermi level has reached r²SCAN's own conduction band, whose carriers hold it back, so the barriers are less sure. The edges are read just behind the relaxed atoms.", "A negative barrier's size isn't reliable, since the edges were corrected after the charge had settled, and the k-mesh misses the band's extremum. It means that there is little or no barrier, and that the other is about the gap.", "Alone, the slab of InN has rearranged, moving an atom of N by 2.2 Å. Its bare levels are that slab's, and the work is measured against it."]}, "run_times": ["structure search with the learned potential PET-MAD and D3 (72 atoms): 199 s on 16 vCPUs (AMD EPYC).", "r²SCAN+rVV10 potentials and edges of a bulk crystal in our DFT code (4 atoms): 4 s on 16 vCPUs (AMD EPYC).", "HSE06 band edges of a bulk crystal in our DFT code (4 atoms): 6 s on 16 vCPUs (AMD EPYC).", "r²SCAN+rVV10 relaxation of a slab in our DFT code, 3 runs (8 to 72 atoms): 63 to 1,611 s each on 16 vCPUs (AMD EPYC, Intel Xeon).", "r²SCAN+rVV10 single point of a slab in our DFT code, 3 runs (8 to 72 atoms): 66 to 948 s each on 16 vCPUs (Intel Xeon).", "r²SCAN+rVV10 relaxation of a slab in our DFT code, 2 runs (64 atoms): 91 to 212 s each on 16 vCPUs (AMD EPYC, Intel Xeon).", "r²SCAN+rVV10 single point of a slab in our DFT code, 2 runs (64 atoms): 192 to 198 s each on 16 vCPUs (Intel Xeon)."]}